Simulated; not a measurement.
{"material": "P4/nmm BaHfN₂(001) on I-42d AgAlS₂(101)", "family": "junctions of semiconductors and insulators", "design": {"substrate": "AgAlS2", "film": "BaHfN2", "fit": 1}, "method": "One abrupt interface between two stoichiometric slabs in vacuum, at 0 K, with the film strained to the substrate. Indices are on the axes of each space group's standard setting. Each crystal was relaxed beforehand in r²SCAN+rVV10 in VASP. The learned potential PET-MAD ranked its faces and endings, and with D3 chose the arrangement, and but for magnetic metals and some other magnets set the film's thinning and inner displacements and each slab's far face, which DFT holds as they are. r²SCAN+rVV10 in our DFT code (PAW, 480 eV, dipole correction) relaxed up to 6 Å on each side of the interface, and the same atoms of each slab alone, for up to three pairs of endings. The values are those of the pair with the highest work of separation less the cost of its two cuts, which is the potential's less what the bare slabs gain in DFT. Band edges are those of the unstrained bulk crystals in HSE06, plus any spin–orbit shift from r²SCAN in VASP, lined up by the atoms' potentials in each slab's middle, and followed to the interface along any field there.", "check_against_measurements": {"summary": "The valence offsets were compared with published measurements on 103 pairs, whatever face was measured, and the conduction offsets on 40, many of them derived from measured gaps. They were 0.91 and 0.93 eV off (root mean square). Half of the valence offsets were within 0.38 eV, but 19 missed by over 1 eV, and the worst by 3.9 eV. Sorted afterwards, those with a face that is said to be made neutral by a partly filled plane, or with a warning of a field, did no better than predicting no change, and those with a gap of over 6 eV were about 1.2 eV off. The work and the dipole are unchecked. About a fifth of the library was added after this comparison: most of its magnets, ordered alloys and semimetals, every crystal of over 24 atoms, and those with Pr, Nd or a noble gas.", "properties": {"valence offset": {"bar": "missed, with a mean error in a change of 0.92 eV, against a bar of 0.35 and 1.76 for predicting no change", "least_change_taken_as_resolved": "0.95 eV"}, "conduction offset": {"bar": "missed, with a mean error in a change of 0.70 eV, against a bar of 0.35 and 1.42 for predicting no change", "least_change_taken_as_resolved": "0.95 eV"}}}, "known_limit": "Our DFT code often warns that a k-mesh, which is shifted off Γ, lacks the crystal's symmetry. For 107 bulk crystals with that warning, the HSE06 gaps were within 0.1 eV of VASP's. Its effect on the slabs is untested.", "warnings": ["Nothing tests how far the two crystals would react in time, or whether this interface could be grown. Other faces, endings or oxygen contents can give very different values."], "caution": "Some of these results are doubtful; see the notes after them.", "substrate": {"formula": "AgAlS2", "space_group": "I-42d", "lattice_lengths_A": [5.707, 5.707, 10.278], "face": "(101)", "cells_in_the_ending": 1, "outer_planes_before_relaxing": "Ag, S at 0.6 Å, Ag at 1.2 Å, S at 2.1 Å", "on_the_relaxed_bare_face": "each element's outermost atom lies at a depth of 0.0 Å for S, 0.4 Å for Ag and 2.0 Å for Al", "hse06_gap_eV": 3.19, "r2scan_rvv10_gap_without_spin_orbit_coupling_eV": 2.51, "spin_orbit_coupling_included": true, "bare_ionisation_energy_eV": 6.63, "bare_electron_affinity_eV": 3.44}, "film": {"formula": "BaHfN2", "space_group": "P4/nmm", "lattice_lengths_A": [4.123, 4.123, 8.356], "face": "(001)", "cells_in_the_ending": 1, "outer_planes_before_relaxing": "BaN, Hf at 2.2 Å, N₂ at 2.9 Å", "on_the_relaxed_bare_face": "each element's outermost atom lies at a depth of 0.0 Å for Ba, 0.3 Å for N and 2.3 Å for Hf", "note": "The lattice lengths are the unstrained crystal's, and the bare levels the strained film's.", "hse06_gap_eV": 2.14, "r2scan_rvv10_gap_without_spin_orbit_coupling_eV": 1.6, "spin_orbit_coupling_included": true, "bare_ionisation_energy_eV": 2.41, "bare_electron_affinity_eV": 0.27}, "fit": "4 cells of BaHfN₂(001) on 2 of AgAlS₂(101), with [110] along [010], in 67.1 Å² and 160 atoms; the film is strained by +0.8% and −2.1% in the plane and +1.0% along its normal", "values": {"valence_offset_eV": 1.76, "conduction_offset_eV": 0.71, "work_of_separation_J_per_m2": 0.99, "shortest_distance_across_A": 2.05, "interface_dipole_eV": -2.46, "alignment": "staggered (type II), with the lower conduction edge in AgAlS₂ and the higher valence edge in BaHfN₂"}, "standard_errors": {}, "definitions": {"valence_offset_eV": "The film's valence edge less the substrate's.", "conduction_offset_eV": "The film's conduction edge less the substrate's.", "work_of_separation_J_per_m2": "The energy to part the interface into two relaxed slabs, with the film still strained.", "shortest_distance_across_A": "The shortest distance between an atom of the substrate and one of the film.", "interface_dipole_eV": "How far joining raises the film's levels against the substrate's, from where a common vacuum level puts them."}, "search": ["the learned potential PET-MAD, with D3's dispersion, relaxed 32 placings of 2 pairs of endings, and has a work of separation of 0.99 J/m² for this one", "AgAlS₂ ends, before relaxing and in one cell of its face, in Ag, S at 0.6 Å, Ag at 1.2 Å, S at 2.1 Å", "BaHfN₂ ends, before relaxing and in one cell of its face, in BaN, Hf at 2.2 Å, N₂ at 2.9 Å"], "other_endings": ["in the same DFT with AgAlS₂ ending in S, Al at 0.4 Å, S at 1.0 Å, Al at 1.7 Å, which ranks 0.05 J/m² behind: valence offset +2.16 eV, conduction offset +1.11 eV, dipole −2.40 eV and work of separation 0.94 J/m², with a bare ionisation energy of 6.98 eV for AgAlS₂ and N–Al nearest across (its joined cell's furthest atom, of Al, moved 1.24 Å; less sure, for a rearranged joined cell)"], "bonding": "shortest distance across 2.05 Å (N–Ag, the film's atom first); contacts within 1.17 times their covalent radii and 0.7 Å of both atoms' shortest: N–Ag 3.0 per nm² at 2.05–2.10 Å, Ba–S 4.5 per nm² at 3.15–3.33 Å", "structure": {"cell_A": [[5.708, 0.0, 0.0], [0.0, 11.756, 0.0], [0.0, 0.0, 57.6]], "symbols": "S Al S Al S Ag S Ag S Al S Al S Ag S Ag S Al S Al S Ag S Ag S Al S Al S Ag S Ag S Al S Al S Ag S Ag S Al S Al S Ag S Ag S Al S Al S Ag S Ag S Al S Al S Ag S Ag Ba N Hf N N Hf N Ba Ba N Hf N N Hf N Ba Ba N Hf N N Hf N Ba Ba N Hf N N Hf N Ba Ba N Hf N N Hf N Ba Ba N Hf N N Hf N Ba Ba N Hf N N Hf N Ba Ba N Hf N N Hf N Ba Ba N Hf N N Hf N Ba Ba N Hf N N Hf N Ba Ba N Hf N N Hf N Ba Ba N Hf N N Hf N Ba", "substrate_atoms": 64, "positions_from_the_learned_potential_A": [[4.21, 0.35, 6.77], [3.22, 1.97, 7.78], [4.09, 3.97, 7.57], [2.83, 5.67, 8.32], [1.32, 1.6, 8.84], [5.57, 3.59, 9.58], [1.69, 5.25, 10.25], [2.86, 1.19, 10.83], [4.28, 3.14, 11.72], [2.85, 4.83, 12.12], [1.18, 0.77, 12.74], [0.0, 2.58, 13.37], [1.43, 4.28, 13.77], [2.85, 0.34, 14.62], [4.53, 2.15, 15.24], [2.85, 3.97, 15.86], [1.43, 0.03, 16.71], [0.0, 1.72, 17.11], [1.18, 3.54, 17.73], [0.0, 5.35, 18.36], [4.28, 1.17, 18.76], [2.85, 3.11, 19.61], [4.53, 4.92, 20.23], [5.62, 0.75, 20.89], [1.35, 2.78, 21.55], [5.7, 4.48, 22.09], [3.91, 0.4, 22.76], [2.78, 2.31, 23.18], [4.28, 3.89, 23.78], [0.33, 0.14, 23.96], [1.54, 2.11, 25.0], [4.87, 2.81, 26.0], [1.36, 6.23, 6.77], [0.36, 7.85, 7.78], [1.23, 9.85, 7.57], [5.68, 11.55, 8.32], [4.17, 7.48, 8.84], [2.72, 9.46, 9.58], [4.54, 11.13, 10.25], [0.01, 7.07, 10.83], [1.43, 9.01, 11.72], [0.0, 10.71, 12.12], [4.03, 6.64, 12.74], [2.85, 8.46, 13.37], [4.28, 10.15, 13.77], [0.0, 6.21, 14.62], [1.68, 8.03, 15.24], [5.71, 9.85, 15.86], [4.28, 5.91, 16.71], [2.85, 7.6, 17.11], [4.03, 9.42, 17.73], [2.85, 11.23, 18.36], [1.43, 7.05, 18.76], [0.0, 8.99, 19.61], [1.68, 10.8, 20.23], [2.82, 6.72, 20.88], [4.29, 8.68, 21.66], [2.8, 10.28, 22.11], [1.12, 6.29, 22.77], [5.62, 8.13, 23.4], [1.5, 9.7, 23.88], [3.21, 6.2, 24.09], [4.57, 7.83, 25.3], [2.13, 0.2, 26.29], [5.0, 2.63, 50.83], [5.0, 5.56, 50.47], [5.0, 5.57, 48.5], [3.57, 4.1, 47.77], [0.72, 4.1, 47.77], [5.0, 2.63, 47.05], [5.0, 2.63, 45.06], [5.0, 5.57, 44.83], [5.0, 2.63, 42.28], [5.0, 5.57, 42.05], [5.0, 5.57, 40.07], [3.57, 4.1, 39.34], [0.71, 4.1, 39.34], [5.0, 2.63, 38.61], [5.0, 2.63, 36.63], [5.0, 5.57, 36.39], [5.0, 2.63, 33.85], [5.0, 5.57, 33.61], [4.99, 5.54, 31.63], [3.55, 4.08, 30.88], [0.71, 4.08, 30.86], [4.97, 2.62, 30.1], [4.94, 2.69, 28.13], [4.97, 5.86, 27.69], [5.0, 8.51, 50.83], [5.0, 11.44, 50.47], [5.0, 11.45, 48.5], [3.57, 9.98, 47.77], [0.72, 9.98, 47.77], [5.0, 8.51, 47.05], [5.0, 8.51, 45.06], [5.0, 11.45, 44.83], [5.0, 8.51, 42.28], [5.0, 11.45, 42.05], [5.0, 11.45, 40.07], [3.57, 9.98, 39.34], [0.71, 9.98, 39.34], [5.0, 8.51, 38.61], [5.0, 8.51, 36.63], [5.0, 11.45, 36.39], [5.0, 8.51, 33.85], [5.0, 11.45, 33.61], [5.0, 11.47, 31.62], [3.58, 10.0, 30.97], [0.73, 10.0, 30.98], [5.01, 8.51, 30.26], [5.06, 8.53, 28.34], [4.99, 11.08, 27.75], [2.15, 5.57, 50.83], [2.14, 8.5, 50.47], [2.14, 8.51, 48.5], [0.72, 7.04, 47.77], [3.57, 7.04, 47.77], [2.14, 5.57, 47.05], [2.14, 5.57, 45.06], [2.14, 8.51, 44.83], [2.14, 5.57, 42.28], [2.14, 8.51, 42.05], [2.14, 8.51, 40.07], [0.71, 7.04, 39.34], [3.57, 7.04, 39.34], [2.14, 5.57, 38.61], [2.14, 5.57, 36.63], [2.14, 8.51, 36.39], [2.14, 5.57, 33.85], [2.14, 8.51, 33.61], [2.15, 8.52, 31.65], [0.72, 7.03, 31.02], [3.58, 7.03, 30.99], [2.14, 5.63, 30.2], [2.13, 5.68, 28.24], [2.1, 8.37, 27.4], [2.15, 11.45, 50.83], [2.14, 2.62, 50.47], [2.14, 2.63, 48.5], [0.72, 1.16, 47.77], [3.57, 1.16, 47.77], [2.14, 11.45, 47.05], [2.14, 11.45, 45.06], [2.14, 2.63, 44.83], [2.14, 11.45, 42.28], [2.14, 2.63, 42.05], [2.14, 2.63, 40.07], [0.71, 1.16, 39.34], [3.57, 1.16, 39.34], [2.14, 11.45, 38.61], [2.14, 11.45, 36.63], [2.14, 2.63, 36.39], [2.14, 11.45, 33.85], [2.14, 2.63, 33.61], [2.13, 2.62, 31.61], [0.72, 1.16, 30.82], [3.56, 1.16, 30.87], [2.15, 11.39, 30.14], [2.2, 11.12, 28.18], [2.1, 3.02, 27.96]], "relaxed_positions_A": [[4.21, 0.35, 6.77], [3.22, 1.97, 7.78], [4.09, 3.97, 7.57], [2.83, 5.67, 8.32], [1.32, 1.6, 8.84], [5.57, 3.59, 9.58], [1.69, 5.25, 10.25], [2.86, 1.19, 10.83], [4.28, 3.14, 11.72], [2.85, 4.83, 12.12], [1.18, 0.77, 12.74], [0.0, 2.58, 13.37], [1.43, 4.28, 13.77], [2.85, 0.34, 14.62], [4.53, 2.15, 15.24], [2.85, 3.97, 15.86], [1.43, 0.03, 16.71], [0.0, 1.72, 17.11], [1.18, 3.54, 17.73], [0.0, 5.35, 18.36], [4.28, 1.17, 18.76], [2.85, 3.11, 19.61], [4.53, 4.92, 20.23], [5.6, 0.74, 20.91], [1.37, 2.75, 21.55], [5.7, 4.44, 22.1], [3.91, 0.36, 22.77], [2.78, 2.26, 23.21], [4.27, 3.85, 23.78], [0.31, 0.09, 24.02], [1.52, 2.07, 25.01], [4.87, 2.86, 26.04], [1.36, 6.23, 6.77], [0.36, 7.85, 7.78], [1.23, 9.85, 7.57], [5.68, 11.55, 8.32], [4.17, 7.48, 8.84], [2.72, 9.46, 9.58], [4.54, 11.13, 10.25], [0.01, 7.07, 10.83], [1.43, 9.01, 11.72], [0.0, 10.71, 12.12], [4.03, 6.64, 12.74], [2.85, 8.46, 13.37], [4.28, 10.15, 13.77], [0.0, 6.21, 14.62], [1.68, 8.03, 15.24], [5.71, 9.85, 15.86], [4.28, 5.91, 16.71], [2.85, 7.6, 17.11], [4.03, 9.42, 17.73], [2.85, 11.23, 18.36], [1.43, 7.05, 18.76], [0.0, 8.99, 19.61], [1.68, 10.8, 20.23], [2.8, 6.7, 20.91], [4.29, 8.65, 21.64], [2.8, 10.25, 22.12], [1.1, 6.26, 22.76], [5.6, 8.1, 23.41], [1.49, 9.66, 23.85], [3.15, 6.15, 24.11], [4.53, 7.79, 25.28], [2.1, 0.21, 26.34], [5.0, 2.64, 50.84], [5.0, 5.57, 50.48], [5.0, 5.58, 48.51], [3.57, 4.11, 47.78], [0.72, 4.11, 47.78], [5.0, 2.64, 47.06], [5.0, 2.64, 45.08], [5.0, 5.58, 44.84], [5.0, 2.64, 42.3], [5.0, 5.58, 42.06], [5.0, 5.58, 40.08], [3.57, 4.11, 39.35], [0.72, 4.11, 39.35], [5.0, 2.64, 38.62], [5.0, 2.64, 36.64], [5.0, 5.58, 36.41], [5.0, 2.64, 33.86], [5.0, 5.58, 33.63], [4.99, 5.56, 31.65], [3.55, 4.1, 30.9], [0.71, 4.09, 30.87], [4.98, 2.65, 30.12], [4.93, 2.72, 28.14], [4.97, 5.89, 27.76], [5.0, 8.52, 50.84], [5.0, 11.45, 50.48], [5.0, 11.46, 48.51], [3.57, 9.99, 47.78], [0.72, 9.99, 47.78], [5.0, 8.52, 47.06], [5.0, 8.52, 45.08], [5.0, 11.46, 44.84], [5.0, 8.52, 42.3], [5.0, 11.46, 42.06], [5.0, 11.46, 40.08], [3.57, 9.99, 39.35], [0.72, 9.99, 39.35], [5.0, 8.52, 38.62], [5.0, 8.52, 36.64], [5.0, 11.46, 36.41], [5.0, 8.52, 33.86], [5.0, 11.46, 33.63], [5.0, 11.48, 31.65], [3.58, 10.02, 30.98], [0.73, 10.02, 30.99], [5.01, 8.52, 30.29], [5.06, 8.55, 28.35], [4.98, 11.14, 27.86], [2.15, 5.58, 50.84], [2.14, 8.51, 50.48], [2.14, 8.52, 48.51], [0.72, 7.05, 47.78], [3.57, 7.05, 47.78], [2.14, 5.58, 47.06], [2.14, 5.58, 45.08], [2.14, 8.52, 44.84], [2.14, 5.58, 42.3], [2.14, 8.52, 42.06], [2.14, 8.52, 40.08], [0.72, 7.05, 39.35], [3.57, 7.05, 39.35], [2.14, 5.58, 38.62], [2.14, 5.58, 36.64], [2.14, 8.52, 36.41], [2.14, 5.58, 33.86], [2.14, 8.52, 33.63], [2.15, 8.53, 31.66], [0.72, 7.05, 31.02], [3.58, 7.05, 31.0], [2.14, 5.64, 30.23], [2.14, 5.7, 28.26], [2.1, 8.39, 27.48], [2.15, 11.46, 50.84], [2.14, 2.63, 50.48], [2.14, 2.64, 48.51], [0.72, 1.17, 47.78], [3.57, 1.17, 47.78], [2.14, 11.46, 47.06], [2.14, 11.46, 45.08], [2.14, 2.65, 44.84], [2.14, 11.46, 42.3], [2.14, 2.64, 42.06], [2.14, 2.64, 40.08], [0.72, 1.17, 39.35], [3.57, 1.17, 39.35], [2.14, 11.46, 38.62], [2.14, 11.46, 36.64], [2.14, 2.65, 36.41], [2.14, 11.46, 33.86], [2.14, 2.64, 33.63], [2.13, 2.64, 31.63], [0.72, 1.17, 30.83], [3.56, 1.17, 30.87], [2.15, 11.42, 30.17], [2.2, 11.11, 28.21], [2.1, 3.05, 27.98]], "largest_force_eV_per_A": 0.073}, "notes_on_the_results": {"warnings": ["The joined cell has rearranged, moving an atom of Ag in AgAlS₂ by 2.6 Å, and another search could end elsewhere.", "The crystals have begun to react or mix, and the values include that. These atoms have lost at least half of their shortest bonds to their own crystal, and are bonded to the other: 1 Ag of AgAlS₂ (from S to N)."]}, "run_times": ["structure search with the learned potential PET-MAD and D3 (160 atoms): 383 s on 16 vCPUs (AMD EPYC).", "r²SCAN+rVV10 potentials and edges of a bulk crystal in our DFT code, 2 runs (8 atoms): 5 to 6 s each on 16 vCPUs (AMD EPYC).", "HSE06 band edges of a bulk crystal in our DFT code, 2 runs (8 atoms): 8 to 9 s each on 16 vCPUs (AMD EPYC, Intel Xeon).", "r²SCAN+rVV10 relaxation of a slab in our DFT code, 5 runs (64 to 160 atoms): 46 to 3,573 s each on 16 vCPUs (AMD EPYC, Intel Xeon).", "r²SCAN+rVV10 single point of a slab in our DFT code, 5 runs (64 to 160 atoms): 31 to 454 s each on 16 vCPUs (AMD EPYC, Intel Xeon)."]}